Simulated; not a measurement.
{"series": "Adsorption of SiH2Cl2 on layered materials", "what_changes": "the material", "about": "These values are gathered from the members' own records, and the series may have further members that aren't given here. A pair of members is compared in the methods that have both. The methods disagree on it if two put it in opposite orders, each by more than any stated margin, and it's otherwise too close to tell if one is within that margin. Signs are counted likewise. A percentage is null where the mean size is within the margin. Agreement between methods doesn't show that they're right.", "quantities": [{"quantity": "adsorption energy, in eV", "methods_and_checks": ["Plane-wave PAW DFT, with one adsorbate in a periodic slab's cell. A learned potential proposed the poses, r²SCAN+rVV10 relaxed the best, and the other functionals took its lowest structure, which they relaxed again on metals and left as it was elsewhere, so another form may be lower in them. Each value is for the lowest structure found in which the adsorbate stays whole, counted from the clean slab and the free adsorbate, and is negative for binding. A member that reacted in every start, or in effect in its lowest structure, is missing. Reactions weren't searched for and no barrier was calculated, so a member with no remark on a lower product may be only metastable too. Members can also differ in their cell, as each one's coverage shows, and unlike surfaces in their slab's thickness and in how fully they're ended."], "members": [{"member": "a free sheet of graphene", "note": "0.8 per nm²; no bond to the surface; its class is unchecked against measurements", "r²SCAN+rVV10": -0.33, "rev-vdW-DF2": -0.32, "RPBE-D3": -0.32}, {"member": "graphite(0001)", "note": "0.8 per nm²; no bond to the surface; its class is unchecked against measurements", "r²SCAN+rVV10": -0.37, "rev-vdW-DF2": -0.35, "RPBE-D3": -0.34}, {"member": "a free monolayer of h-BN", "note": "0.7 per nm²; no bond to the surface; its class is unchecked against measurements", "r²SCAN+rVV10": -0.31, "rev-vdW-DF2": -0.3, "RPBE-D3": -0.3, "HSE06-D3": -0.38, "ωB97M-V": -0.37}, {"member": "a free monolayer of MoS₂", "note": "0.7 per nm²; no bond to the surface; its class is unchecked against measurements", "r²SCAN+rVV10": -0.32, "rev-vdW-DF2": -0.32, "RPBE-D3": -0.36, "HSE06-D3": -0.52, "ωB97M-V": -0.4}, {"member": "a free monolayer of MoSe₂", "note": "0.7 per nm²; no bond to the surface; its class is unchecked against measurements", "r²SCAN+rVV10": -0.32, "rev-vdW-DF2": -0.31, "RPBE-D3": -0.38, "HSE06-D3": -0.54, "ωB97M-V": -0.4}, {"member": "a free monolayer of WS₂", "note": "0.7 per nm²; no bond to the surface; its class is unchecked against measurements", "r²SCAN+rVV10": -0.32, "rev-vdW-DF2": -0.32, "RPBE-D3": -0.38, "HSE06-D3": -0.55, "ωB97M-V": -0.4}, {"member": "a free monolayer of WSe₂", "note": "0.7 per nm²; no bond to the surface; its class is unchecked against measurements", "r²SCAN+rVV10": -0.32, "rev-vdW-DF2": -0.31, "RPBE-D3": -0.39, "HSE06-D3": -0.57, "ωB97M-V": -0.4}], "agreement": {"margin": 0.05, "all methods": {"on_each_member's_sign": {"agree": 7, "disagree": 0}, "on_each_pair's_order": {"agree": 0, "disagree": 0, "too_close_to_tell": 21}}, "rev-vdW-DF2 against r²SCAN+rVV10": {"on_each_member's_sign": {"agree": 7, "disagree": 0}, "on_each_pair's_order": {"agree": 0, "disagree": 0, "too_close_to_tell": 21}, "mean_difference": 0.00857, "mean_absolute_difference_as_percent_of_the_mean_size": 2.6, "mean_absolute_difference_in_changes_between_members_as_percent_of_their_mean_size": null}, "RPBE-D3 against r²SCAN+rVV10": {"on_each_member's_sign": {"agree": 7, "disagree": 0}, "on_each_pair's_order": {"agree": 0, "disagree": 0, "too_close_to_tell": 21}, "mean_difference": -0.0257, "mean_absolute_difference_as_percent_of_the_mean_size": 12.2, "mean_absolute_difference_in_changes_between_members_as_percent_of_their_mean_size": null}, "HSE06-D3 against r²SCAN+rVV10": {"on_each_member's_sign": {"agree": 5, "disagree": 0}, "on_each_pair's_order": {"agree": 0, "disagree": 0, "too_close_to_tell": 10}, "mean_difference": -0.194, "mean_absolute_difference_as_percent_of_the_mean_size": 61.0, "mean_absolute_difference_in_changes_between_members_as_percent_of_their_mean_size": null}, "ωB97M-V against r²SCAN+rVV10": {"on_each_member's_sign": {"agree": 5, "disagree": 0}, "on_each_pair's_order": {"agree": 0, "disagree": 0, "too_close_to_tell": 10}, "mean_difference": -0.076, "mean_absolute_difference_as_percent_of_the_mean_size": 23.9, "mean_absolute_difference_in_changes_between_members_as_percent_of_their_mean_size": null}}}]}